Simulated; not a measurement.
{"series": "Core-level shifts of the host's atoms around a guest on a site of Ti in tetragonal SrTiO₃", "what_changes": "the guest and the charge, and with them at times the shape or the kind of site", "about": "These values are gathered from the members' own records, and the series may have further members that aren't given here. A pair of members is compared in the methods that have both. The methods disagree on it if two put it in opposite orders, each by more than any stated margin, and it's otherwise too close to tell if one is within that margin. Signs are counted likewise. A percentage is null where the mean size is within the margin. Agreement between methods doesn't show that they're right.", "quantities": [{"quantity": "the O 1s shift of any O that is bonded to H, or else of the defect's own O, or else of the one whose bonds it changes most, or if our count of bonds finds none, of the one within 5.5 Å that has the largest initial-state shift, against its own site in the perfect crystal (or, if it's on none, the mean of the sites), in eV", "methods_and_checks": ["Each is a ΔSCF shift in VASP, with a whole core hole, on r²SCAN's structure in a cell of 130 sites, and is positive for a higher binding energy. A small v is a vacancy. This method missed its lab check: r²SCAN's shifts of hosts' atoms were a mean 56% off those measured for the same bonds at surfaces, at interfaces and in films, mostly too large at charged defects and too small at neutral ones, and its shifts of guests were 89% off. That of Si–H in silicon had the wrong sign, and no metal's line was checked."], "members": [{"member": "Ag_Ti(+1)", "note": "The O is on or near a site of its own, 2.0 Å from the nearest part of the defect, and has 1 Ag at 1.98 Å, 1 Ti at 2.01 Å and 4 Sr at 2.61 to 2.94 Å. In the search for starts, the same atoms had a lower state as another defect, so this one is metastable. With the hole the lowest empty level lies only 0.10 eV in r²SCAN and 0.07 eV in PBEsol above the highest filled one, at this k-point, and the far atoms feel only part of the charge that they do of a hole in the perfect crystal (65% in r²SCAN, 67% in HSE06 and 62% in PBEsol). So some charge may have fallen towards that hole, or another final state may lie close by, and this shift is less sure.", "r²SCAN": 0.16, "HSE06": 0.25, "PBEsol": 0.17}, {"member": "Ag_Ti(-3)", "note": "The O is on or near a site of its own, 2.2 Å from the nearest part of the defect, and has 1 Ti at 1.78 Å, 1 Ag at 2.22 Å and 4 Sr at 2.49 to 3.09 Å.", "r²SCAN": -0.27, "HSE06": -0.37, "PBEsol": -0.19}, {"member": "Al_Ti(-1)", "note": "The O is on or near a site of its own, 1.9 Å from the nearest part of the defect, and has 1 Ti at 1.92 Å, 1 Al at 1.93 Å and 4 Sr at 2.69 to 2.77 Å.", "r²SCAN": -0.03, "HSE06": -0.08, "PBEsol": -0.01}, {"member": "Au_Ti(+1)", "note": "The O is on or near a site of its own, 2.0 Å from the nearest part of the defect, and has 1 Au at 1.98 Å, 1 Ti at 2.01 Å and 4 Sr at 2.58 to 3.00 Å.", "r²SCAN": 0.56, "HSE06": 0.59, "PBEsol": 0.57}, {"member": "Au_Ti(-1)", "note": "The O is on or near a site of its own, 2.0 Å from the nearest part of the defect, and has 1 Ti at 1.95 Å, 1 Au at 2.01 Å and 4 Sr at 2.59 to 2.98 Å. Another O's initial-state shift in r²SCAN is the other way, -0.41 eV against this one's +0.57.", "HSE06": 0.33, "PBEsol": 0.41}, {"member": "Au_Ti(-3)", "note": "The O is on or near a site of its own, 2.0 Å from the nearest part of the defect, and has 1 Ti at 1.86 Å, 1 Au at 1.98 Å and 2 Sr at 2.36 to 2.45 Å. Another O's initial-state shift in r²SCAN is the other way, -0.52 eV against this one's +0.06.", "r²SCAN": 0.1, "HSE06": 0.05, "PBEsol": 0.21}, {"member": "Cd_Ti(-2)", "note": "The O is on or near a site of its own, 2.2 Å from the nearest part of the defect, and has 1 Ti at 1.81 Å, 1 Cd at 2.16 Å and 4 Sr at 2.51 to 3.11 Å.", "r²SCAN": -0.15, "HSE06": -0.2, "PBEsol": -0.11}, {"member": "Cr_Ti(+2)", "note": "The O is on or near a site of its own, 1.7 Å from the nearest part of the defect, and has 1 Cr at 1.71 Å, 1 Ti at 2.21 Å and 4 Sr at 2.78 to 2.84 Å. In the search for starts, the same atoms had a lower state as another defect, so this one is metastable. With the hole the lowest empty level lies only 0.06 eV in r²SCAN and 0.06 eV in PBEsol above the highest filled one, at this k-point, and the far atoms feel only part of the charge that they do of a hole in the perfect crystal (59% in r²SCAN and 59% in PBEsol). So some charge may have fallen towards that hole, or another final state may lie close by, and this shift is less sure.", "r²SCAN": 0.95, "HSE06": 1.15, "PBEsol": 0.85}, {"member": "Hf_Ti(0)", "note": "The O is on or near a site of its own, 2.0 Å from the nearest part of the defect, and has 1 Ti at 1.93 Å, 1 Hf at 2.03 Å and 4 Sr at 2.65 to 2.95 Å.", "r²SCAN": 0.15, "HSE06": 0.13, "PBEsol": 0.14}, {"member": "Hg_Ti(-2)", "note": "The O is on or near a site of its own, 2.2 Å from the nearest part of the defect, and has 1 Ti at 1.80 Å, 1 Hg at 2.23 Å and 3 Sr at 2.49 to 2.91 Å.", "r²SCAN": -0.16, "HSE06": -0.21, "PBEsol": -0.11}, {"member": "Ir_Ti(-1)", "note": "The O is on or near a site of its own, 2.0 Å from the nearest part of the defect, and has 1 Ti at 1.88 Å, 1 Ir at 2.01 Å and 4 Sr at 2.68 to 2.85 Å.", "r²SCAN": 0.47, "HSE06": 0.34, "PBEsol": 0.6}, {"member": "Mg_Ti(-2)", "note": "The O is on or near a site of its own, 2.0 Å from the nearest part of the defect, and has 1 Ti at 1.84 Å, 1 Mg at 2.03 Å and 4 Sr at 2.60 to 2.87 Å.", "r²SCAN": -0.19, "HSE06": -0.24, "PBEsol": -0.16}, {"member": "Mo_Ti(+2)", "note": "The O is on or near a site of its own, 1.9 Å from the nearest part of the defect, and has 1 Mo at 1.90 Å, 1 Ti at 2.08 Å and 4 Sr at 2.71 to 2.92 Å.", "r²SCAN": 0.53, "HSE06": 0.58, "PBEsol": 0.47}, {"member": "Nb_Ti(+1)", "note": "The O is on or near a site of its own, 2.0 Å from the nearest part of the defect, and has 1 Nb at 1.96 Å, 1 Ti at 2.01 Å and 4 Sr at 2.67 to 2.94 Å.", "r²SCAN": 0.32, "HSE06": 0.34, "PBEsol": 0.29}, {"member": "Ni_Ti(0)", "note": "The O is on or near a site of its own, 1.9 Å from the nearest part of the defect, and has 1 Ni at 1.91 Å, 1 Ti at 1.97 Å and 4 Sr at 2.67 to 2.77 Å.", "r²SCAN": -0.02, "HSE06": -0.02, "PBEsol": 0.03}, {"member": "Pd_Ti(0)", "note": "The O is on or near a site of its own, 2.0 Å from the nearest part of the defect, and has 1 Ti at 1.94 Å, 1 Pd at 1.98 Å and 4 Sr at 2.65 to 2.86 Å.", "r²SCAN": 0.28, "HSE06": 0.27, "PBEsol": 0.34}, {"member": "Pt_Ti(0)", "note": "The O is on or near a site of its own, 2.0 Å from the nearest part of the defect, and has 1 Ti at 1.94 Å, 1 Pt at 1.99 Å and 4 Sr at 2.66 to 2.89 Å.", "r²SCAN": 0.51, "HSE06": 0.47, "PBEsol": 0.58}, {"member": "Re_Ti(+3)", "note": "The O is on or near a site of its own, 1.9 Å from the nearest part of the defect, and has 1 Re at 1.87 Å, 1 Ti at 2.13 Å and 4 Sr at 2.75 to 2.93 Å. With the hole the far atoms feel only part of the charge that they do of a hole in the perfect crystal (73% in r²SCAN and 73% in PBEsol). So some charge may have fallen towards that hole, or another final state may lie close by, and this shift is less sure.", "r²SCAN": 0.98, "HSE06": 1.07, "PBEsol": 0.88}, {"member": "Rh_Ti(-1)", "note": "The O is on or near a site of its own, 2.0 Å from the nearest part of the defect, and has 1 Ti at 1.88 Å, 1 Rh at 2.00 Å and 4 Sr at 2.68 to 2.84 Å.", "r²SCAN": 0.28, "HSE06": 0.19, "PBEsol": 0.4}, {"member": "Sc_Ti(-1)", "note": "The O is on or near a site of its own, 2.0 Å from the nearest part of the defect, and has 1 Ti at 1.88 Å, 1 Sc at 2.04 Å and 4 Sr at 2.66 to 2.88 Å.", "r²SCAN": -0.09, "HSE06": -0.12, "PBEsol": -0.08}, {"member": "Ta_Ti(+1)", "note": "The O is on or near a site of its own, 2.0 Å from the nearest part of the defect, and has 1 Ta at 1.97 Å, 1 Ti at 2.00 Å and 4 Sr at 2.67 to 2.94 Å.", "r²SCAN": 0.4, "HSE06": 0.4}, {"member": "Tc_Ti(+3)", "note": "The O is on or near a site of its own, 1.9 Å from the nearest part of the defect, and has 1 Tc at 1.86 Å, 1 Ti at 2.16 Å and 4 Sr at 2.75 to 2.90 Å. With the hole the far atoms feel only part of the charge that they do of a hole in the perfect crystal (66% in r²SCAN and 67% in PBEsol). So some charge may have fallen towards that hole, or another final state may lie close by, and this shift is less sure.", "r²SCAN": 0.69, "HSE06": 0.82, "PBEsol": 0.6}, {"member": "V_Ti(+1)", "note": "The O is on or near a site of its own, 1.8 Å from the nearest part of the defect, and has 1 V at 1.79 Å, 1 Ti at 2.15 Å and 4 Sr at 2.70 to 2.85 Å.", "r²SCAN": 0.43, "HSE06": 0.49}, {"member": "W_Ti(+2)", "note": "The O is on or near a site of its own, 1.9 Å from the nearest part of the defect, and has 1 W at 1.91 Å, 1 Ti at 2.08 Å and 4 Sr at 2.72 to 2.92 Å.", "r²SCAN": 0.69, "HSE06": 0.72, "PBEsol": 0.62}, {"member": "Y_Ti(-1)", "note": "The O is on or near a site of its own, 2.1 Å from the nearest part of the defect, and has 1 Ti at 1.85 Å, 1 Y at 2.14 Å and 4 Sr at 2.55 to 3.13 Å.", "r²SCAN": -0.06, "HSE06": -0.1, "PBEsol": -0.05}, {"member": "Zn_Ti(-2)", "note": "The O is on or near a site of its own, 2.0 Å from the nearest part of the defect, and has 1 Ti at 1.83 Å, 1 Zn at 2.05 Å and 4 Sr at 2.59 to 2.88 Å.", "r²SCAN": -0.14, "HSE06": -0.2, "PBEsol": -0.1}, {"member": "Zr_Ti(0)", "note": "The O is on or near a site of its own, 2.0 Å from the nearest part of the defect, and has 1 Ti at 1.93 Å, 1 Zr at 2.04 Å and 4 Sr at 2.64 to 2.97 Å.", "r²SCAN": 0.12, "HSE06": 0.1, "PBEsol": 0.11}]}, {"quantity": "the Sr 3d shift of the defect's own Sr, or else of the one whose bonds it changes most, or if our count of bonds finds none, of the one within 5.5 Å that has the largest initial-state shift, against its own site in the perfect crystal (or, if it's on none, the mean of the sites), in eV", "methods_and_checks": ["Each is a ΔSCF shift in VASP, with a whole core hole, on r²SCAN's structure in a cell of 130 sites, and is positive for a higher binding energy. A small v is a vacancy. This method missed its lab check: r²SCAN's shifts of hosts' atoms were a mean 56% off those measured for the same bonds at surfaces, at interfaces and in films, mostly too large at charged defects and too small at neutral ones, and its shifts of guests were 89% off. That of Si–H in silicon had the wrong sign, and no metal's line was checked."], "members": [{"member": "Ag_Ti(-3)", "note": "The Sr is on or near a site of its own, 3.3 Å from the nearest part of the defect, and has 12 O at 2.55 to 3.04 Å.", "r²SCAN": 0.13, "HSE06": 0.11, "PBEsol": 0.14}, {"member": "Au_Ti(-1)", "note": "The Sr is on or near a site of its own, 3.4 Å from the nearest part of the defect, and has 12 O at 2.59 to 3.16 Å.", "r²SCAN": 0.08, "HSE06": 0.08, "PBEsol": 0.09}, {"member": "Au_Ti(-3)", "note": "The Sr is on or near a site of its own, 2.9 Å from the nearest part of the defect, and has 10 O at 2.54 to 3.13 Å and 1 Au at 2.89 Å.", "HSE06": -0.37}, {"member": "Cd_Ti(-2)", "note": "The Sr is on or near a site of its own, 3.4 Å from the nearest part of the defect, and has 12 O at 2.59 to 2.98 Å.", "r²SCAN": 0.15, "HSE06": 0.15, "PBEsol": 0.15}, {"member": "Hf_Ti(0)", "note": "The Sr is on or near a site of its own, 3.4 Å from the nearest part of the defect, and has 12 O at 2.63 to 2.95 Å.", "r²SCAN": 0.05, "HSE06": 0.05, "PBEsol": 0.04}, {"member": "Hg_Ti(-2)", "note": "The Sr is on or near a site of its own, 3.3 Å from the nearest part of the defect, and has 12 O at 2.59 to 3.02 Å.", "r²SCAN": 0.26, "HSE06": 0.27, "PBEsol": 0.25}, {"member": "Ir_Ti(-1)", "note": "The Sr is on or near a site of its own, 3.4 Å from the nearest part of the defect, and has 12 O at 2.67 to 2.86 Å and 1 Ir at 3.38 Å. It was chosen for its initial-state shift.", "r²SCAN": 0.13, "HSE06": 0.1, "PBEsol": 0.15}, {"member": "Nb_Ti(+1)", "note": "The Sr is on or near a site of its own, 3.4 Å from the nearest part of the defect, and has 12 O at 2.65 to 2.88 Å. It was chosen for its initial-state shift.", "r²SCAN": 0.05, "HSE06": 0.06, "PBEsol": 0.04}, {"member": "Ni_Ti(0)", "note": "The Sr is on or near a site of its own, 3.3 Å from the nearest part of the defect, and has 12 O at 2.68 to 2.87 Å and 1 Ni at 3.33 Å. It was chosen for its initial-state shift.", "r²SCAN": -0.08, "HSE06": -0.06, "PBEsol": -0.08}, {"member": "Pd_Ti(0)", "note": "The Sr is on or near a site of its own, 3.4 Å from the nearest part of the defect, and has 12 O at 2.66 to 2.87 Å and 1 Pd at 3.36 Å. It was chosen for its initial-state shift.", "r²SCAN": 0.05, "HSE06": 0.06, "PBEsol": 0.06}, {"member": "Pt_Ti(0)", "note": "The Sr is on or near a site of its own, 3.4 Å from the nearest part of the defect, and has 12 O at 2.65 to 2.88 Å and 1 Pt at 3.38 Å. It was chosen for its initial-state shift.", "r²SCAN": 0.08, "HSE06": 0.08, "PBEsol": 0.09}, {"member": "Sc_Ti(-1)", "note": "The Sr is on or near a site of its own, 3.4 Å from the nearest part of the defect, and has 12 O at 2.59 to 2.95 Å.", "r²SCAN": 0.04, "HSE06": 0.04, "PBEsol": 0.04}, {"member": "Ta_Ti(+1)", "note": "The Sr is on or near a site of its own, 3.4 Å from the nearest part of the defect, and has 12 O at 2.65 to 2.89 Å. It was chosen for its initial-state shift.", "r²SCAN": 0.05, "HSE06": 0.06, "PBEsol": 0.05}, {"member": "Y_Ti(-1)", "note": "The Sr is on or near a site of its own, 3.4 Å from the nearest part of the defect, and has 12 O at 2.60 to 2.99 Å.", "r²SCAN": 0.12, "HSE06": 0.13, "PBEsol": 0.12}, {"member": "Zr_Ti(0)", "note": "The Sr is on or near a site of its own, 3.4 Å from the nearest part of the defect, and has 12 O at 2.63 to 2.92 Å.", "r²SCAN": 0.06, "HSE06": 0.07, "PBEsol": 0.06}]}, {"quantity": "the Ti 2p shift of the defect's own Ti, or else of the one whose bonds it changes most, or if our count of bonds finds none, of the one within 5.5 Å that has the largest initial-state shift, against its own site in the perfect crystal (or, if it's on none, the mean of the sites), in eV", "methods_and_checks": ["Each is a ΔSCF shift in VASP, with a whole core hole, on r²SCAN's structure in a cell of 130 sites, and is positive for a higher binding energy. A small v is a vacancy. This method missed its lab check: r²SCAN's shifts of hosts' atoms were a mean 56% off those measured for the same bonds at surfaces, at interfaces and in films, mostly too large at charged defects and too small at neutral ones, and its shifts of guests were 89% off. That of Si–H in silicon had the wrong sign, and no metal's line was checked."], "members": [{"member": "Ag_Ti(-3)", "note": "The Ti is on or near a site of its own, 3.9 Å from the nearest part of the defect, and has 6 O at 1.78 to 2.05 Å. It was chosen for its initial-state shift. With the hole the lowest empty level lies only 0.04 eV in r²SCAN and 0.04 eV in PBEsol above the highest filled one, at this k-point. So some charge may have fallen towards that hole, or another final state may lie close by, and this shift is less sure.", "r²SCAN": -0.75, "HSE06": -0.81, "PBEsol": -0.65}, {"member": "Al_Ti(-1)", "note": "The Ti is on or near a site of its own, 3.8 Å from the nearest part of the defect, and has 6 O at 1.90 to 2.05 Å. It was chosen for its initial-state shift.", "r²SCAN": -0.06, "HSE06": -0.08, "PBEsol": -0.05}, {"member": "Au_Ti(-3)", "note": "The Ti is on or near a site of its own, 4.6 Å from the nearest part of the defect, and has 6 O at 1.75 to 2.10 Å. It was chosen for its initial-state shift. With the hole the lowest empty level lies only 0.10 eV in r²SCAN and 0.12 eV in PBEsol above the highest filled one, at this k-point. So some charge may have fallen towards that hole, or another final state may lie close by, and this shift is less sure.", "r²SCAN": -0.53, "HSE06": -0.63, "PBEsol": -0.48}, {"member": "Cd_Ti(-2)", "note": "The Ti is on or near a site of its own, 3.9 Å from the nearest part of the defect, and has 6 O at 1.80 to 2.01 Å. It was chosen for its initial-state shift.", "r²SCAN": -0.23, "HSE06": -0.28, "PBEsol": -0.2}, {"member": "Cr_Ti(+2)", "note": "The Ti is on or near a site of its own, 3.9 Å from the nearest part of the defect, and has 6 O at 1.82 to 2.21 Å. It was chosen for its initial-state shift. In the search for starts, the same atoms had a lower state as another defect, so this one is metastable.", "r²SCAN": -0.06, "HSE06": -0.1, "PBEsol": -0.06}, {"member": "Hg_Ti(-2)", "note": "The Ti is on or near a site of its own, 3.9 Å from the nearest part of the defect, and has 6 O at 1.80 to 2.03 Å. It was chosen for its initial-state shift.", "r²SCAN": -0.34, "HSE06": -0.39, "PBEsol": -0.3}, {"member": "Ir_Ti(-1)", "note": "The Ti is on or near a site of its own, 3.9 Å from the nearest part of the defect, and has 6 O at 1.88 to 1.98 Å. It was chosen for its initial-state shift.", "r²SCAN": -0.5, "HSE06": -0.44, "PBEsol": -0.43}, {"member": "Mg_Ti(-2)", "note": "The Ti is on or near a site of its own, 3.9 Å from the nearest part of the defect, and has 6 O at 1.84 to 2.04 Å. It was chosen for its initial-state shift.", "r²SCAN": -0.19, "HSE06": -0.23, "PBEsol": -0.16}, {"member": "Mo_Ti(+2)", "note": "The Ti is on or near a site of its own, 5.5 Å from the nearest part of the defect, and has 6 O at 1.93 to 1.98 Å. It was chosen for its initial-state shift.", "r²SCAN": 0.06, "HSE06": 0.06, "PBEsol": 0.06}, {"member": "Os_Ti(+4)", "note": "The Ti is on or near a site of its own, 5.5 Å from the nearest part of the defect, and has 6 O at 1.92 to 2.01 Å. It was chosen for its initial-state shift.", "r²SCAN": 0.13, "HSE06": 0.13, "PBEsol": 0.12}, {"member": "Re_Ti(+3)", "note": "The Ti is on or near a site of its own, 5.5 Å from the nearest part of the defect, and has 6 O at 1.92 to 2.00 Å. It was chosen for its initial-state shift.", "r²SCAN": 0.1, "HSE06": 0.1, "PBEsol": 0.1}, {"member": "Rh_Ti(-1)", "note": "The Ti is on or near a site of its own, 3.9 Å from the nearest part of the defect, and has 6 O at 1.89 to 1.98 Å. It was chosen for its initial-state shift.", "r²SCAN": -0.31, "HSE06": -0.23, "PBEsol": -0.28}, {"member": "Tc_Ti(+3)", "note": "The Ti is on or near a site of its own, 5.5 Å from the nearest part of the defect, and has 6 O at 1.93 to 2.00 Å. It was chosen for its initial-state shift.", "r²SCAN": 0.1, "HSE06": 0.1, "PBEsol": 0.09}, {"member": "V_Ti(+1)", "note": "The Ti is on or near a site of its own, 3.9 Å from the nearest part of the defect, and has 6 O at 1.85 to 2.15 Å. It was chosen for its initial-state shift.", "r²SCAN": -0.03, "HSE06": -0.05, "PBEsol": -0.03}, {"member": "W_Ti(+2)", "note": "The Ti is on or near a site of its own, 5.5 Å from the nearest part of the defect, and has 6 O at 1.93 to 1.98 Å. It was chosen for its initial-state shift.", "r²SCAN": 0.06, "HSE06": 0.06, "PBEsol": 0.06}, {"member": "Y_Ti(-1)", "note": "The Ti is on or near a site of its own, 3.9 Å from the nearest part of the defect, and has 6 O at 1.85 to 2.01 Å. It was chosen for its initial-state shift.", "r²SCAN": -0.08, "HSE06": -0.11, "PBEsol": -0.06}, {"member": "Zn_Ti(-2)", "note": "The Ti is on or near a site of its own, 3.9 Å from the nearest part of the defect, and has 6 O at 1.83 to 2.03 Å. It was chosen for its initial-state shift.", "r²SCAN": -0.22, "HSE06": -0.26, "PBEsol": -0.18}], "agreement": {"margin": 0.1, "all methods": {"on_each_member's_sign": {"agree": 9, "disagree": 0, "too_close_to_tell": 8}, "on_each_pair's_order": {"agree": 106, "disagree": 0, "too_close_to_tell": 30}}, "HSE06 against r²SCAN": {"on_each_member's_sign": {"agree": 9, "disagree": 0, "too_close_to_tell": 8}, "on_each_pair's_order": {"agree": 109, "disagree": 0, "too_close_to_tell": 27}, "mean_difference": -0.0182, "mean_absolute_difference_as_percent_of_the_mean_size": 15.7, "mean_absolute_difference_in_changes_between_members_as_percent_of_their_mean_size": 16.3}, "PBEsol against r²SCAN": {"on_each_member's_sign": {"agree": 9, "disagree": 0, "too_close_to_tell": 8}, "on_each_pair's_order": {"agree": 108, "disagree": 0, "too_close_to_tell": 28}, "mean_difference": 0.0235, "mean_absolute_difference_as_percent_of_the_mean_size": 11.7, "mean_absolute_difference_in_changes_between_members_as_percent_of_their_mean_size": 11.6}}}]}